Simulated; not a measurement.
{"material": "P6₃mc ZnO(10-10) on C2/m BaBiO₃(20-1)", "family": "junctions of semiconductors and insulators", "design": {"substrate": "BaBiO3", "film": "ZnO", "fit": 1}, "method": "One abrupt interface between two stoichiometric slabs in vacuum, at 0 K, with the film strained to the substrate. Indices are on the axes of each space group's standard setting. Each crystal was relaxed beforehand in r²SCAN+rVV10 in VASP. The learned potential PET-MAD ranked its faces and endings, and with D3 chose the arrangement, and but for magnetic metals and some other magnets set the film's thinning and inner displacements and each slab's far face, which DFT holds as they are. r²SCAN+rVV10 in our DFT code (PAW, 480 eV, dipole correction) relaxed up to 6 Å on each side of the interface, and the same atoms of each slab alone, for up to three pairs of endings. The values are those of the pair with the highest work of separation less the cost of its two cuts, which is the potential's less what the bare slabs gain in DFT. Band edges are those of the unstrained bulk crystals in HSE06, plus any spin–orbit shift from r²SCAN in VASP, lined up by the atoms' potentials in each slab's middle, and followed to the interface along any field there.", "check_against_measurements": {"summary": "The valence offsets were compared with published measurements on 103 pairs, whatever face was measured, and the conduction offsets on 40, many of them derived from measured gaps. They were 0.91 and 0.93 eV off (root mean square). Half of the valence offsets were within 0.38 eV, but 19 missed by over 1 eV, and the worst by 3.9 eV. Sorted afterwards, those with a face that is said to be made neutral by a partly filled plane, or with a warning of a field, did no better than predicting no change, and those with a gap of over 6 eV were about 1.2 eV off. The work and the dipole are unchecked. About a fifth of the library was added after this comparison: most of its magnets, ordered alloys and semimetals, every crystal of over 24 atoms, and those with Pr, Nd or a noble gas.", "properties": {"valence offset": {"bar": "missed, with a mean error in a change of 0.92 eV, against a bar of 0.35 and 1.76 for predicting no change", "least_change_taken_as_resolved": "0.95 eV"}, "conduction offset": {"bar": "missed, with a mean error in a change of 0.70 eV, against a bar of 0.35 and 1.42 for predicting no change", "least_change_taken_as_resolved": "0.95 eV"}}}, "known_limit": "Our DFT code often warns that a k-mesh, which is shifted off Γ, lacks the crystal's symmetry. For 107 bulk crystals with that warning, the HSE06 gaps were within 0.1 eV of VASP's. Its effect on the slabs is untested.", "warnings": ["Spin–orbit coupling may close or invert BaBiO₃'s gap, which these edges don't allow for, so they may be out by a few tenths of an eV.", "Nothing tests how far the two crystals would react in time, or whether this interface could be grown. Other faces, endings or oxygen contents can give very different values."], "caution": "Some of these results are doubtful; see the notes after them.", "substrate": {"formula": "BaBiO3", "space_group": "C2/m", "lattice_lengths_A": [10.615, 6.133, 6.196], "face": "(20-1)", "cells_in_the_ending": 2, "outer_planes_before_relaxing": "Bi, Ba₂O₄ at 1.1 Å, O₂ at 1.7 Å, Bi₂ at 2.5 Å", "on_the_relaxed_bare_face": "each element's outermost atom lies at a depth of 0.0 Å for Bi, 0.7 Å for O and 1.1 Å for Ba", "hse06_gap_eV": 0.59, "r2scan_rvv10_gap_without_spin_orbit_coupling_eV": 0.24, "spin_orbit_coupling_included": true, "bare_ionisation_energy_eV": 3.78, "bare_electron_affinity_eV": 3.19}, "film": {"formula": "ZnO", "space_group": "P6_3mc", "lattice_lengths_A": [3.232, 3.232, 5.202], "face": "(10-10)", "cells_in_the_ending": 1, "outer_planes_before_relaxing": "ZnO, ZnO at 0.9 Å, ZnO at 2.8 Å", "on_the_relaxed_bare_face": "each element's outermost atom lies at a depth of 0.0 Å for O and 0.4 Å for Zn", "note": "The lattice lengths are the unstrained crystal's, and the bare levels the strained film's.", "hse06_gap_eV": 2.52, "r2scan_rvv10_gap_without_spin_orbit_coupling_eV": 1.19, "spin_orbit_coupling_included": true, "bare_ionisation_energy_eV": 7.26, "bare_electron_affinity_eV": 4.74}, "fit": "4 cells of ZnO(10-10) on 2 of BaBiO₃(20-1), with [1-213] along [1-12], in 65.5 Å² and 228 atoms; the film is strained by +2.2% and −4.8% in the plane and +1.7% along its normal", "values": {"valence_offset_eV": -1.54, "conduction_offset_eV": 0.4, "work_of_separation_J_per_m2": 1.45, "shortest_distance_across_A": 1.92, "interface_dipole_eV": 1.95, "alignment": "straddling (type I), with the lower conduction edge in BaBiO₃ and the higher valence edge in BaBiO₃"}, "standard_errors": {"work_of_separation_J_per_m2": 0.01, "valence_offset_eV": 0.06, "conduction_offset_eV": 0.06, "interface_dipole_eV": 0.07, "shortest_distance_across_A": 0.02}, "definitions": {"valence_offset_eV": "The film's valence edge less the substrate's.", "conduction_offset_eV": "The film's conduction edge less the substrate's.", "work_of_separation_J_per_m2": "The energy to part the interface into two relaxed slabs, with the film still strained.", "shortest_distance_across_A": "The shortest distance between an atom of the substrate and one of the film.", "interface_dipole_eV": "How far joining raises the film's levels against the substrate's, from where a common vacuum level puts them.", "standard_errors": "Rough allowances for tied endings, a field in a slab, charge in r²SCAN's bands or a semimetal's gap on the k-mesh. They aren't statistical, and leave out the method's own error."}, "search": ["the learned potential PET-MAD, with D3's dispersion, relaxed 32 placings of 2 pairs of endings, and has a work of separation of 1.50 J/m² for this one", "BaBiO₃(20-1) is made neutral by a partly filled outer plane, and ends, before relaxing and in 2 cells of its face, in Bi, Ba₂O₄ at 1.1 Å, O₂ at 1.7 Å, Bi₂ at 2.5 Å", "ZnO ends, before relaxing and in one cell of its face, in ZnO, ZnO at 0.9 Å, ZnO at 2.8 Å"], "other_endings": ["in the same DFT with BaBiO₃ ending in Bi, O₂ at 0.8 Å, Ba₂O₄ at 1.4 Å, Bi₂ at 2.5 Å, which ranks 0.03 J/m² behind: valence offset −1.42 eV, conduction offset +0.51 eV, dipole +1.80 eV and work of separation 1.44 J/m², with a bare ionisation energy of 4.04 eV for BaBiO₃ and Zn–O nearest across (its joined cell's furthest atom, of Zn, moved 0.69 Å)", "another pair of endings ties with the first, in this ranking or in the potential's alone, so its values could have come first"], "bonding": "shortest distance across 1.92 Å (Zn–O, the film's atom first); contacts within 1.17 times their covalent radii and 0.7 Å of both atoms' shortest: Zn–O 4.6 per nm² at 1.92–2.00 Å, O–Bi 1.5 per nm² at 2.45 Å, O–Ba 4.6 per nm² at 2.60–2.90 Å, Zn–Bi 3.1 per nm² at 2.84–3.15 Å", "structure": {"cell_A": [[-3.067, 5.337, 0.0], [-9.2, -5.337, 0.0], [0.0, 0.0, 60.48]], "symbols": "Bi O O O O Ba Ba O O Bi Bi O O Ba Ba O O O O Bi Bi O O O O Ba Ba O O Bi Bi O O Ba Ba O O O O Bi Bi O O O O Ba Ba O O Bi Bi O O Ba Ba O O O O Bi Bi O O O O Ba Ba O O Bi Bi O O Ba Ba O O O O Bi Bi O O O O Ba Ba O O Bi Bi O O Ba Ba O O O O Bi Zn O Zn O Zn O Zn O Zn O Zn O Zn O Zn O Zn O Zn O Zn O Zn O Zn O Zn O Zn O Zn O Zn O Zn O Zn O Zn O Zn O Zn O Zn O Zn O Zn O Zn O Zn O Zn O Zn O Zn O Zn O Zn O Zn O Zn O Zn O Zn O Zn O Zn O Zn O Zn O Zn O Zn O Zn O Zn O Zn O Zn O Zn O Zn O Zn O Zn O Zn O Zn O Zn O Zn O Zn O Zn O Zn O Zn O Zn O Zn O Zn O Zn O Zn O Zn O", "substrate_atoms": 100, "positions_from_the_learned_potential_A": [[-6.1, -3.35, 6.8], [-4.82, 0.88, 7.69], [-8.08, 0.56, 7.88], [-7.88, -4.11, 7.47], [-1.65, 1.18, 8.12], [-9.76, -1.73, 7.85], [-2.96, -1.12, 7.94], [-5.9, -1.84, 8.19], [-3.19, 3.9, 8.12], [-6.18, 0.28, 9.02], [-9.23, -4.98, 9.07], [-6.24, 2.25, 9.86], [-8.96, -3.11, 10.02], [-3.22, 2.1, 10.16], [-6.1, -3.31, 10.42], [-7.44, -0.43, 10.5], [-4.58, -0.28, 10.37], [-1.37, -0.37, 10.57], [-10.65, -0.36, 10.21], [-3.06, -1.48, 11.59], [-9.2, -1.55, 11.6], [-1.58, 2.6, 12.7], [-4.55, 2.6, 12.7], [-7.71, 2.6, 12.7], [-7.62, -2.74, 12.7], [-6.13, 0.28, 12.82], [-9.2, -5.05, 12.82], [-3.07, 0.06, 13.27], [-9.2, 0.06, 13.27], [-3.07, 2.02, 14.1], [-6.13, -3.32, 14.1], [-3.07, 3.97, 14.94], [-6.13, -1.37, 14.94], [-9.2, -1.59, 15.39], [-3.07, -1.59, 15.39], [-4.55, 1.43, 15.51], [-1.58, 1.43, 15.51], [-7.62, -3.91, 15.51], [-7.71, 1.43, 15.51], [-9.2, -5.13, 16.62], [-6.13, 0.2, 16.62], [-7.71, -1.03, 17.73], [-10.69, -1.03, 17.73], [-4.65, 4.31, 17.73], [-4.55, -1.03, 17.73], [-3.07, 2.0, 17.84], [-6.13, -3.34, 17.84], [-9.2, -3.57, 18.29], [-6.13, 1.77, 18.29], [-9.2, -1.61, 19.13], [-3.07, -1.61, 19.13], [-9.2, 0.35, 19.97], [-3.07, 0.35, 19.97], [-6.13, 0.12, 20.41], [-9.2, -5.22, 20.41], [-10.69, -2.19, 20.53], [-7.71, -2.19, 20.53], [-4.55, -2.19, 20.53], [-4.65, 3.14, 20.53], [-6.13, -3.42, 21.64], [-3.07, 1.91, 21.64], [-4.65, 0.69, 22.75], [-7.62, 0.69, 22.75], [-10.78, 0.69, 22.75], [-1.49, 0.69, 22.75], [-9.2, -1.63, 22.87], [-3.07, -1.63, 22.87], [-6.13, -1.85, 23.31], [-3.07, 3.48, 23.31], [-6.13, 0.1, 24.15], [-9.2, -5.24, 24.15], [-6.13, 2.06, 24.99], [-9.2, -3.28, 24.99], [-3.07, 1.83, 25.44], [-6.13, -3.5, 25.44], [-7.62, -0.48, 25.56], [-4.65, -0.48, 25.56], [-1.49, -0.48, 25.56], [-10.78, -0.48, 25.56], [-3.12, -1.63, 26.72], [-9.23, -1.74, 26.68], [-1.81, 2.68, 27.77], [-4.64, 2.65, 28.26], [-4.92, -2.72, 27.59], [-7.79, -3.07, 27.95], [-6.16, 0.16, 27.76], [-12.15, -0.1, 28.08], [-3.41, 0.01, 28.2], [-9.13, -0.09, 28.34], [-3.03, 1.79, 29.3], [-6.09, -3.49, 29.15], [-2.85, 3.51, 30.57], [-6.29, -1.49, 29.91], [-9.2, -2.15, 30.33], [-2.61, -1.48, 30.57], [-4.37, 0.98, 30.91], [-1.37, 0.9, 30.02], [-7.28, -4.15, 30.71], [-7.22, 1.54, 29.98], [-6.4, 0.15, 31.29], [-9.11, -3.21, 53.32], [-2.97, 3.9, 53.68], [-3.15, 2.23, 52.78], [-1.46, 1.25, 52.64], [-0.85, 0.89, 50.76], [-3.76, 2.58, 50.86], [-2.41, 3.58, 49.86], [-9.91, -2.75, 49.81], [-9.3, -3.11, 47.99], [-2.99, 3.91, 48.0], [-3.16, 2.23, 46.99], [-1.46, 1.24, 46.98], [-0.86, 0.9, 45.14], [-3.76, 2.57, 45.15], [-2.4, 3.56, 44.15], [-9.89, -2.76, 44.14], [-9.3, -3.11, 42.3], [-2.99, 3.91, 42.31], [-3.16, 2.23, 41.3], [-1.46, 1.24, 41.29], [-0.86, 0.9, 39.45], [-3.76, 2.57, 39.46], [-2.4, 3.56, 38.46], [-9.89, -2.76, 38.44], [-9.32, -3.11, 36.59], [-2.94, 3.9, 36.59], [-10.86, -0.43, 35.47], [-9.13, -1.42, 35.6], [-0.82, 0.91, 33.58], [-3.66, 2.58, 33.74], [-2.43, 3.57, 32.52], [-9.9, -2.69, 32.76], [-1.44, -0.54, 53.32], [-4.5, 1.23, 53.68], [-4.68, -0.44, 52.78], [-3.0, -1.42, 52.64], [-5.45, 3.56, 50.76], [-5.29, -0.09, 50.86], [-3.95, 0.91, 49.86], [-2.24, -0.08, 49.81], [-1.63, -0.44, 47.99], [-4.52, 1.24, 48.0], [-4.7, -0.44, 46.99], [-2.99, -1.43, 46.98], [-5.46, 3.57, 45.14], [-5.29, -0.09, 45.15], [-3.93, 0.9, 44.15], [-2.22, -0.09, 44.14], [-1.63, -0.44, 42.3], [-4.52, 1.24, 42.31], [-4.7, -0.44, 41.3], [-2.99, -1.43, 41.29], [-5.46, 3.57, 39.45], [-5.29, -0.09, 39.46], [-3.93, 0.9, 38.46], [-2.22, -0.09, 38.44], [-1.57, -0.42, 36.61], [-4.47, 1.27, 36.61], [-3.06, 2.22, 35.58], [-1.39, 1.2, 35.53], [-5.35, 3.52, 33.89], [-5.22, -0.1, 33.84], [-3.74, 0.9, 32.81], [-2.2, -0.22, 32.85], [-6.04, 2.13, 53.32], [-6.03, -1.44, 53.68], [-6.22, -3.1, 52.78], [-7.6, 1.25, 52.64], [-6.98, 0.89, 50.76], [-6.82, -2.76, 50.86], [-5.48, -1.76, 49.86], [-6.84, 2.58, 49.81], [-6.23, 2.23, 47.99], [-6.06, -1.43, 48.0], [-6.23, -3.11, 46.99], [-7.59, 1.24, 46.98], [-7.0, 0.9, 45.14], [-6.82, -2.76, 45.15], [-5.46, -1.77, 44.15], [-6.82, 2.58, 44.14], [-6.23, 2.23, 42.3], [-6.06, -1.43, 42.31], [-6.23, -3.11, 41.3], [-7.59, 1.24, 41.29], [-7.0, 0.9, 39.45], [-6.82, -2.76, 39.46], [-5.46, -1.77, 38.46], [-6.82, 2.58, 38.44], [-6.18, 2.22, 36.66], [-6.06, -1.42, 36.61], [-4.63, -0.43, 35.71], [-2.96, -1.45, 35.68], [-6.99, 0.86, 33.99], [-6.83, -2.8, 33.76], [-5.2, -1.95, 33.29], [-6.7, 2.47, 32.87], [-7.58, -0.54, 53.32], [-7.57, -4.1, 53.68], [-10.82, -0.44, 52.78], [-9.13, -1.42, 52.64], [-8.51, -1.78, 50.76], [-11.42, -0.09, 50.86], [-10.08, 0.91, 49.86], [-8.37, -0.08, 49.81], [-7.76, -0.44, 47.99], [-7.59, -4.1, 48.0], [-10.83, -0.44, 46.99], [-9.12, -1.43, 46.98], [-8.53, -1.77, 45.14], [-11.42, -0.09, 45.15], [-10.06, 0.9, 44.15], [-8.36, -0.09, 44.14], [-7.76, -0.44, 42.3], [-7.59, -4.1, 42.31], [-10.83, -0.44, 41.3], [-9.12, -1.43, 41.29], [-8.53, -1.77, 39.45], [-11.42, -0.09, 39.46], [-10.06, 0.9, 38.46], [-8.36, -0.09, 38.44], [-7.79, -0.47, 36.63], [-7.63, -4.14, 36.61], [-6.29, -3.13, 35.66], [-7.62, 1.27, 35.73], [-8.56, -1.78, 33.76], [-11.37, -0.1, 33.59], [-10.0, 0.9, 32.58], [-8.28, -0.08, 32.8]], "relaxed_positions_A": [[-6.1, -3.35, 6.8], [-4.82, 0.88, 7.69], [-8.08, 0.56, 7.88], [-7.88, -4.11, 7.47], [-1.65, 1.18, 8.12], [-9.76, -1.73, 7.85], [-2.96, -1.12, 7.94], [-5.9, -1.84, 8.19], [-3.19, 3.9, 8.12], [-6.18, 0.28, 9.02], [-9.23, -4.98, 9.07], [-6.24, 2.25, 9.86], [-8.96, -3.11, 10.02], [-3.22, 2.1, 10.16], [-6.1, -3.31, 10.42], [-7.44, -0.43, 10.5], [-4.58, -0.28, 10.37], [-1.37, -0.37, 10.57], [-10.65, -0.36, 10.21], [-3.06, -1.48, 11.59], [-9.2, -1.55, 11.6], [-1.58, 2.6, 12.7], [-4.55, 2.6, 12.7], [-7.71, 2.6, 12.7], [-7.62, -2.74, 12.7], [-6.13, 0.28, 12.82], [-9.2, -5.05, 12.82], [-3.07, 0.06, 13.27], [-9.2, 0.06, 13.27], [-3.07, 2.02, 14.1], [-6.13, -3.32, 14.1], [-3.07, 3.97, 14.94], [-6.13, -1.37, 14.94], [-9.2, -1.59, 15.39], [-3.07, -1.59, 15.39], [-4.55, 1.43, 15.51], [-1.58, 1.43, 15.51], [-7.62, -3.91, 15.51], [-7.71, 1.43, 15.51], [-9.2, -5.13, 16.62], [-6.13, 0.2, 16.62], [-7.71, -1.03, 17.73], [-10.69, -1.03, 17.73], [-4.65, 4.31, 17.73], [-4.55, -1.03, 17.73], [-3.07, 2.0, 17.84], [-6.13, -3.34, 17.84], [-9.2, -3.57, 18.29], [-6.13, 1.77, 18.29], [-9.2, -1.61, 19.13], [-3.07, -1.61, 19.13], [-9.2, 0.35, 19.97], [-3.07, 0.35, 19.97], [-6.13, 0.12, 20.41], [-9.2, -5.22, 20.41], [-10.69, -2.19, 20.53], [-7.71, -2.19, 20.53], [-4.55, -2.19, 20.53], [-4.65, 3.14, 20.53], [-6.13, -3.42, 21.64], [-3.07, 1.91, 21.64], [-4.65, 0.69, 22.75], [-7.62, 0.69, 22.75], [-10.78, 0.69, 22.75], [-1.49, 0.69, 22.75], [-9.2, -1.63, 22.87], [-3.07, -1.63, 22.87], [-6.13, -1.85, 23.31], [-3.07, 3.48, 23.31], [-6.13, 0.1, 24.15], [-9.2, -5.24, 24.15], [-6.13, 2.06, 24.99], [-9.2, -3.28, 24.99], [-3.07, 1.83, 25.44], [-6.13, -3.5, 25.44], [-7.62, -0.48, 25.56], [-4.65, -0.48, 25.56], [-1.49, -0.48, 25.56], [-10.78, -0.48, 25.56], [-3.12, -1.63, 26.71], [-9.22, -1.73, 26.67], [-1.79, 2.7, 27.77], [-4.63, 2.66, 28.24], [-4.92, -2.71, 27.57], [-7.8, -3.06, 27.95], [-6.15, 0.17, 27.76], [-12.16, -0.09, 28.07], [-3.4, 0.01, 28.18], [-9.12, -0.09, 28.32], [-3.03, 1.8, 29.29], [-6.1, -3.48, 29.14], [-2.86, 3.52, 30.56], [-6.3, -1.47, 29.9], [-9.2, -2.14, 30.32], [-2.61, -1.48, 30.55], [-4.36, 0.98, 30.9], [-1.37, 0.9, 30.03], [-7.29, -4.14, 30.71], [-7.21, 1.53, 29.97], [-6.4, 0.16, 31.29], [-9.1, -3.21, 53.32], [-2.96, 3.9, 53.68], [-3.14, 2.23, 52.78], [-1.45, 1.24, 52.64], [-0.84, 0.89, 50.76], [-3.75, 2.57, 50.86], [-2.4, 3.57, 49.86], [-9.9, -2.76, 49.81], [-9.29, -3.11, 47.99], [-2.98, 3.9, 48.0], [-3.15, 2.23, 46.99], [-1.45, 1.24, 46.98], [-0.85, 0.89, 45.14], [-3.75, 2.57, 45.15], [-2.39, 3.56, 44.15], [-9.88, -2.77, 44.14], [-9.29, -3.11, 42.3], [-2.98, 3.9, 42.31], [-3.15, 2.23, 41.3], [-1.45, 1.24, 41.29], [-0.85, 0.89, 39.45], [-3.75, 2.57, 39.46], [-2.39, 3.56, 38.46], [-9.88, -2.77, 38.44], [-9.31, -3.11, 36.59], [-2.94, 3.89, 36.59], [-10.86, -0.43, 35.46], [-9.13, -1.42, 35.61], [-0.82, 0.91, 33.57], [-3.66, 2.57, 33.74], [-2.44, 3.56, 32.51], [-9.91, -2.69, 32.76], [-1.43, -0.54, 53.32], [-4.49, 1.23, 53.68], [-4.67, -0.44, 52.78], [-2.99, -1.43, 52.64], [-5.44, 3.55, 50.76], [-5.28, -0.1, 50.86], [-3.94, 0.9, 49.86], [-2.23, -0.09, 49.81], [-1.62, -0.44, 47.99], [-4.51, 1.24, 48.0], [-4.69, -0.44, 46.99], [-2.98, -1.43, 46.98], [-5.45, 3.56, 45.14], [-5.28, -0.1, 45.15], [-3.92, 0.89, 44.15], [-2.21, -0.1, 44.14], [-1.62, -0.44, 42.3], [-4.51, 1.24, 42.31], [-4.69, -0.44, 41.3], [-2.98, -1.43, 41.29], [-5.45, 3.56, 39.45], [-5.28, -0.1, 39.46], [-3.92, 0.89, 38.46], [-2.21, -0.1, 38.44], [-1.56, -0.43, 36.61], [-4.46, 1.27, 36.62], [-3.05, 2.22, 35.57], [-1.39, 1.19, 35.54], [-5.35, 3.52, 33.89], [-5.23, -0.11, 33.85], [-3.75, 0.89, 32.8], [-2.21, -0.22, 32.85], [-6.03, 2.13, 53.32], [-6.02, -1.44, 53.68], [-6.21, -3.11, 52.78], [-7.59, 1.24, 52.64], [-6.97, 0.89, 50.76], [-6.81, -2.76, 50.86], [-5.47, -1.76, 49.86], [-6.83, 2.58, 49.81], [-6.22, 2.23, 47.99], [-6.05, -1.43, 48.0], [-6.22, -3.11, 46.99], [-7.58, 1.24, 46.98], [-6.99, 0.89, 45.14], [-6.81, -2.77, 45.15], [-5.45, -1.78, 44.15], [-6.81, 2.57, 44.14], [-6.22, 2.23, 42.3], [-6.05, -1.43, 42.31], [-6.22, -3.11, 41.3], [-7.58, 1.24, 41.29], [-6.99, 0.89, 39.45], [-6.81, -2.77, 39.46], [-5.45, -1.78, 38.46], [-6.81, 2.57, 38.44], [-6.17, 2.21, 36.65], [-6.06, -1.43, 36.62], [-4.62, -0.44, 35.71], [-2.96, -1.45, 35.68], [-6.99, 0.84, 33.98], [-6.83, -2.8, 33.77], [-5.2, -1.96, 33.29], [-6.7, 2.47, 32.87], [-7.57, -0.54, 53.32], [-7.56, -4.11, 53.68], [-10.81, -0.44, 52.78], [-9.12, -1.43, 52.64], [-8.5, -1.78, 50.76], [-11.41, -0.1, 50.86], [-10.07, 0.9, 49.86], [-8.36, -0.09, 49.81], [-7.75, -0.44, 47.99], [-7.58, -4.1, 48.0], [-10.82, -0.44, 46.99], [-9.11, -1.43, 46.98], [-8.52, -1.78, 45.14], [-11.41, -0.1, 45.15], [-10.05, 0.89, 44.15], [-8.35, -0.1, 44.14], [-7.75, -0.44, 42.3], [-7.58, -4.1, 42.31], [-10.82, -0.44, 41.3], [-9.11, -1.43, 41.29], [-8.52, -1.78, 39.45], [-11.41, -0.1, 39.46], [-10.05, 0.89, 38.46], [-8.35, -0.1, 38.44], [-7.78, -0.47, 36.63], [-7.62, -4.15, 36.61], [-6.29, -3.13, 35.66], [-7.62, 1.27, 35.73], [-8.56, -1.78, 33.76], [-11.38, -0.11, 33.59], [-10.01, 0.9, 32.58], [-8.3, -0.08, 32.81]], "largest_force_eV_per_A": 0.067}, "notes_on_the_results": {"warnings": ["BaBiO₃'s bare levels, and so the dipole, are those of its partly filled plane, and may be far from a real surface's. So may the line-up, where the crystals hardly bond."]}, "run_times": ["structure search with the learned potential PET-MAD and D3 (228 atoms): 588 s on 16 vCPUs (Intel Xeon).", "r²SCAN+rVV10 potentials and edges of a bulk crystal in our DFT code, 2 runs (4 to 10 atoms): 4 to 6 s each on 16 vCPUs (AMD EPYC, Intel Xeon).", "HSE06 band edges of a bulk crystal in our DFT code, 2 runs (4 to 10 atoms): 13 to 16 s each on 16 vCPUs (AMD EPYC, Intel Xeon).", "r²SCAN+rVV10 relaxation of a slab in our DFT code, 5 runs (100 to 228 atoms): 175 to 1,476 s each on 16 vCPUs (Intel Xeon).", "r²SCAN+rVV10 single point of a slab in our DFT code, 5 runs (100 to 228 atoms): 97 to 565 s each on 16 vCPUs (Intel Xeon)."]}